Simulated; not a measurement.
{"property": "how strain changes a point defect's energies", "host": "rock-salt MgO", "formula": "MgO", "defect": "Al on a site of Mg", "symbol": "Al_Mg", "method": "Plane-wave PAW DFT, in a supercell of 160 sites with one k-point away from Γ, Gaussian smearing of 0.01 eV and no symmetry, at 0 K and without vibrations, dispersion or spin–orbit coupling. Each charge starts from its own lowest site, structure and spin, which a search of many sites, rebonded shapes and random moves had found in r²SCAN and HSE06, without strain and with an older build. HSE06 relaxed the atoms to 0.005 eV/Å without strain, and to 0.01 at each strain of the series. DD-r²SCAN and r²SCAN each moved the atoms again, without strain. Each method has its own lattice and elastic constants, and its cutoff's middle is 510 eV in HSE06, 570 eV in DD-r²SCAN and 570 eV in r²SCAN. DD-r²SCAN is a dielectric-dependent global hybrid on r²SCAN, whose 33.3% of exact exchange is the inverse of r²SCAN's optical permittivity. G₀W₀ gives only the slope of the host's gap, on r²SCAN's orbitals and lattice and among 6×6×6 k-points. Each relaxed cell was searched for lower electronic states. A strained one starts from the unstrained structure and magnetic order, so another form may come lower under strain. Dipoles come from the stress less the perfect supercell's, averaged over the defect's own symmetry. Charged formation energies have Kumagai and Oba's correction, with r²SCAN's static permittivity and its slope in the strain. Their dipoles take the band edge's own slope, in place of the program's estimated offset.", "known_error": "Against measurements, and as a share of their mean size, HSE06 missed the volumes of 12 dopants in Si, Ge, GaAs and diamond by 20% on average, the pressure shifts of 16 levels in Si, Ge, GaAs and InP by 19%, and the traceless dipoles of 6 defects in Si and diamond by 26%, with every clear sign right. Most of those levels' shifts are largely the band's own. No other host was checked, and so no oxide or nitride.", "definitions": "Strain and stress are positive in tension. The conventional cell's a lies along x and its b in the plane of x and y, and tensors are listed as xx, yy, zz, yz, xz and xy. The elastic dipole is minus the formation energy's slope in the strain, with the atoms' chemical potentials fixed. The relaxation volume is that energy's slope in the pressure, where 1 Å³ is 6.24 meV/GPa. It's the crystal's change of volume at a fixed number of sites. An atom's listed neighbours are only its nearest, and may leave out bonds that are over about a tenth longer. A charged defect's values depend on where its electrons go, and have the Fermi level tied to the valence band's top unless they name the conduction band. Where a strain splits either edge, dipoles and slopes take its mean, while the series takes the highest valence state and the lowest conduction one. Under biaxial strain the crystal is a film on the named plane with a free face, and under uniaxial stress a bar along the named direction with free sides, both by linear elasticity.", "notes": [], "host_crystal": {"space_group": "Fm-3m", "a_b_c_Å": {"HSE06": [4.202, 4.202, 4.202], "DD-r²SCAN": [4.166, 4.166, 4.166], "r²SCAN": [4.204, 4.204, 4.204]}, "volume_per_atom_Å3": {"HSE06": 9.27, "DD-r²SCAN": 9.04, "r²SCAN": 9.29}, "bulk_modulus_GPa": {"HSE06": 167, "DD-r²SCAN": 181, "r²SCAN": 167}, "elastic_constants_in_HSE06_GPa": {"C11": 306, "C12": 97, "C44": 155}, "band_gap_eV": {"HSE06": 6.55, "DD-r²SCAN": 8.94, "r²SCAN": 5.69}, "gap_under_pressure_meV_per_GPa": {"HSE06": 64.5, "DD-r²SCAN": 64.7, "r²SCAN": 61.2, "G₀W₀": 73.0}, "dipole_to_add_per_unit_charge_for_the_conduction_band_in_HSE06_eV": [10.8, 10.8, 10.8, 0.0, 0.0, 0.0]}, "states": [{"charge": 1, "net_spin_μB": 0, "structure_in_HSE06": {"point_group_within_0.1_Å": "m-3m", "in_words": "One Al has 6 O at 1.97 Å, and lies on a site of Mg, which in the perfect crystal has 6 neighbours at a mean 2.10 Å.", "nearest_atoms_Å": ["Al 0.00 0.00 0.00", "O -1.97 0.00 0.00", "O 0.00 1.97 0.00", "O 0.00 0.00 -1.97", "O 0.00 0.00 1.97", "O 0.00 -1.97 0.00", "O 1.97 0.00 0.00"]}, "Bader_charges_and_volumes_in_HSE06": "Al +2.57 e and 3.3 Å³; the perfect host's Mg +1.74 e and 4.5 Å³; the perfect host's O -1.74 e and 14.1 Å³", "elastic_dipole_eV": {"HSE06": [-3.6, -3.6, -3.6, 0.0, 0.0, 0.0], "DD-r²SCAN": [-3.8, -3.8, -3.8, 0.0, 0.0, 0.0], "r²SCAN": [-3.4, -3.4, -3.4, 0.0, 0.0, 0.0]}, "relaxation_volume_Å3": {"HSE06": -3.4, "DD-r²SCAN": -3.4, "r²SCAN": -3.2}, "relaxation_volume_with_the_Fermi_level_at_the_conduction_band_Å3": {"HSE06": 6.9, "DD-r²SCAN": 7.0, "r²SCAN": 6.6}, "slopes_of_the_formation_energy": {"meV_per_%_of_biaxial_strain": {"(0 0 1)": {"HSE06": 49, "DD-r²SCAN": 54, "r²SCAN": 46}}, "meV_per_%_of_strain_under_uniaxial_stress": {"[1 1 0]": {"HSE06": 23, "DD-r²SCAN": 25, "r²SCAN": 22}}}}], "agreement_of_the_methods": "Each of the defect's volumes and slopes has 3 methods. Of the 4 that aren't close to zero, they agree on every sign, and their range is a median 9% of the largest size.", "series_in_HSE06": {"hydrostatic_pressure": {"volume_change_%": [-1.5, 0.0, 1.5], "pressure_GPa": [2.59, 0.0, -2.42], "band_gap_eV": [6.718, 6.554, 6.395], "charge_+1": {"change_in_formation_energy_meV": [-53, 0, 52], "the_same_at_the_conduction_band_meV": [110, 0, -107], "mean_distance_from_Al_to_its_6_nearest_O_Å": [1.96, 1.967, 1.974]}}, "biaxial_strain_on_(0 0 1)": {"strain_%": [-2.0, -1.0, 0.0, 1.0, 2.0], "stress_GPa": [-7.76, -3.63, 0.0, 3.2, 6.02], "volume_change_per_unit_strain": 1.36, "band_gap_eV": [6.792, 6.671, 6.554, 6.392, 6.232], "rise_of_the_valence_top_beyond_its_mean_slope_meV": [51, 29, 0, 15, 28], "charge_+1": {"change_in_formation_energy_meV": [-59, -23, 0, 59, 110], "the_same_at_the_conduction_band_meV": [178, 94, 0, -103, -213], "mean_distance_from_Al_to_its_6_nearest_O_Å": [1.954, 1.961, 1.967, 1.973, 1.978]}}, "uniaxial_stress_along_[1 1 0]": {"strain_%": [-1.0, 0.0, 1.0], "stress_GPa": [-3.36, 0.0, 3.15], "volume_change_per_unit_strain": 0.65, "band_gap_eV": [6.59, 6.554, 6.438], "rise_of_the_valence_top_beyond_its_mean_slope_meV": [33, 0, 45], "charge_+1": {"change_in_formation_energy_meV": [9, 0, 68], "the_same_at_the_conduction_band_meV": [45, 0, -49], "mean_distance_from_Al_to_its_6_nearest_O_Å": [1.964, 1.967, 1.97]}}}, "run_times": ["HSE06 relaxation and search for lower states of the perfect supercell, in the DFT code (160 atoms): 27 s on one H100.", "HSE06 relaxation and search for lower states, in the DFT code (160 atoms): 29 s on one H200.", "HSE06 relaxations and searches for lower states under strain of the perfect supercell, in the DFT code (160 atoms): 40 s on one H100.", "HSE06 relaxations and searches for lower states under strain of the perfect supercell, in the DFT code, 2 runs (160 atoms): 38 to 82 s each on one H200.", "HSE06 relaxations and searches for lower states under strain, in the DFT code (160 atoms): 195 s on one H200.", "DD-r²SCAN relaxation and search for lower states of the perfect supercell, in the DFT code (160 atoms): 33 s on one H200.", "DD-r²SCAN relaxation and search for lower states, in the DFT code (160 atoms): 42 s on one H200.", "r²SCAN relaxation and search for lower states of the perfect supercell, in the DFT code (160 atoms): 104 s on 8 vCPUs (AMD EPYC).", "r²SCAN relaxation and search for lower states, in the DFT code (160 atoms): 159 s on 8 vCPUs (AMD EPYC)."]}